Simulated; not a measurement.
{"formula": "MgP4", "space_group": "P4_12_12", "property": "Bader charges", "method": {"name": "r²SCAN, with Bader's analysis of the density", "program": "our DFT code", "known_error": "In our tests on over 100 crystals, our DFT code's and VASP's mean charges of an element differed by 0.01 e in the median, and by about 0.3 e at most, in perchlorates, where our DFT code's match a calculation with all the electrons."}, "notes": ["Sites are numbered by element in the order of the structure's list, and are given only where an element's atoms differ by 0.05 e or more.", "A Bader charge is not an oxidation state: in a salt it's usually smaller, and in an alloy it also counts how the atoms share the space.", "Our own script averages the atoms' charges, and gives any maximum of the density on a bond between two like atoms of a non-metal or metalloid to those atoms.", "The remaining notes are on the crystal's structure and ground state.", "The gap in r²SCAN is typically 20 to 30% too narrow, by our tests."], "values": {"mean_charges_e": {"Mg": 1.65, "P": -0.41}, "charges_of_unlike_sites_e": {"P1": -0.63, "P2": -0.19}, "mean_basin_volumes_Å3": {"Mg": 6.2, "P": 23.1}}, "structure": {"cell": {"a": 5.135, "c": 14.955}, "sites": [["Mg", "4a", 0.2019, 0.2019, 0], ["P", "8b", -0.0006, 0.0978, 0.6248], ["P", "8b", 0.0843, 0.6836, 0.8003]], "relaxed_in": "r²SCAN", "starting_structure": "a guess, made by putting other elements into another crystal's structure, and relaxing or resizing it with learned potentials"}, "ground_state": {"method": "r²SCAN", "program": "our DFT code", "energy_above_hull_meV_per_atom": 0, "magnetic_order": "none"}, "run_times": {"this_property": ["Our DFT code, r²SCAN single point with Bader charges (20 atoms, 100 k-points): 31 s on 4 vCPUs (AMD EPYC)."]}}